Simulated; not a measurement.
{"formula": "RaPb2Br6", "space_group": "P-31m", "property": "Bader charges", "method": {"name": "r²SCAN+rVV10, with Bader's analysis of the density", "program": "our DFT code", "known_error": "In our tests on over 100 crystals, our DFT code's and VASP's mean charges of an element differed by 0.01 e in the median, and by about 0.3 e at most, in perchlorates, where our DFT code's match a calculation with all the electrons."}, "notes": ["A Bader charge is not an oxidation state: in a salt it's usually smaller, and in an alloy it also counts how the atoms share the space.", "Our own script averages the atoms' charges, and gives any maximum of the density on a bond between two like atoms of a non-metal or metalloid to those atoms.", "The values leave out spin–orbit coupling.", "The remaining notes are on the crystal's structure and ground state.", "Nearly all the compounds of Ra from which the hull is built are copies of like elements' compounds, so a missing competing phase is likelier than usual.", "Without spin–orbit coupling, the gap in r²SCAN+rVV10 of a halide of Tl or Pb is typically about 10% too narrow.", "With spin–orbit coupling a gap in r²SCAN+rVV10 is usually too narrow, so it needn't be nearer the real one than the gap without."], "values": {"mean_charges_e": {"Ra": 1.63, "Pb": 1.22, "Br": -0.68}, "mean_basin_volumes_Å3": {"Ra": 34.0, "Pb": 25.2, "Br": 44.1}}, "structure": {"cell": {"a": 7.696, "c": 7.024}, "sites": [["Ra", "1a", 0, 0, 0], ["Pb", "2d", "1/3", "2/3", 0.5], ["Br", "6k", 0.3619, 0, 0.2515]], "relaxed_in": "r²SCAN+rVV10", "starting_structure": "a guess, made by putting other elements into another crystal's structure, with its cell estimated from like compounds, by learned potentials and a fit to DFT's volumes"}, "ground_state": {"method": "r²SCAN+rVV10", "program": "our DFT code", "energy_above_hull_meV_per_atom": 79, "magnetic_order": "none"}, "notes_on_the_results": {"notes": ["The basins leave out 3% of the cell, where the density is under 0.001 electrons per bohr³."]}, "run_times": {"this_property": ["Our DFT code, r²SCAN+rVV10 single point with Bader charges (9 atoms, 150 k-points): 44 s on 4 vCPUs (Intel Xeon)."]}}